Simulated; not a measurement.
{"material": "amorphous Si₉₄Sc₆ oxide", "family": "silicate, aluminate and oxynitride glasses", "design": {"Al": 0, "Mg": 0, "Sr": 0, "La": 0, "Y": 0, "Sc": 6, "Ta": 0, "Ti": 0, "nitrogen": 0}, "nominal_atomic_percent": {"Si": 31.65, "Sc": 2.02, "O": 66.33}, "method": "One small cell of this glass, which a learned potential quenched from the melt. r²SCAN in the DFT code relaxed the atoms without spin, in a cell whose volume the potential had set, and HSE06 was run on the result. A gap lies between a cell's highest filled and lowest empty levels at Γ, so tail and defect states count. The formation energy is from the elements' crystals and O₂ and N₂ molecules, with no correction. The quench is many orders of magnitude faster than any real melt's, and the glass has no hydrogen or pores, so a deposited film may be denser or lighter. This composition may crystallise or unmix when it is really melted.", "check_against_measurements": "None of these values has been checked against measurements.", "atoms_in_the_cell": {"O": 53, "Sc": 2, "Si": 25}, "shows_crystalline_order": false, "formation_energy_ev_per_atom": -2.946, "r2scan_gap_ev": 5.131, "hse06_gap_ev": 6.362, "relaxation": {"converged": true, "steps": 6, "energy_change_ev": -0.095, "largest_force_left_ev_per_angstrom": 0.058}, "structure_from_the_learned_potential": {"cubic_cell_side_angstrom": 10.667, "positions_angstrom": {"O": [[6.848, 0.302, 7.657], [8.353, 4.738, 4.584], [0.09, 6.538, 4.198], [4.224, 2.008, 9.27], [8.129, 5.011, 1.79], [7.612, 9.262, 9.659], [9.105, 7.154, 0.136], [3.749, 10.173, 2.894], [4.245, 2.017, 3.426], [6.052, 6.507, 8.449], [2.595, 10.641, 9.974], [1.926, 4.084, 6.78], [2.107, 0.077, 7.409], [10.267, 4.057, 2.889], [7.198, 1.173, 10.14], [7.743, 4.997, 9.9], [4.511, 0.917, 6.476], [6.214, 0.706, 2.656], [0.99, 5.016, 8.939], [5.712, 3.437, 0.454], [0.417, 8.432, 6.005], [3.466, 3.982, 4.796], [2.003, 5.437, 2.984], [0.113, 0.521, 9.172], [6.783, 1.543, 5.203], [5.783, 3.9, 8.6], [4.225, 1.038, 0.953], [9.523, 2.595, 10.48], [8.769, 7.056, 5.761], [7.179, 8.399, 3.697], [4.317, 5.397, 6.839], [6.092, 7.143, 5.933], [2.391, 6.372, 5.454], [3.983, 7.943, 7.421], [8.453, 0.232, 3.647], [5.174, 10.245, 9.587], [1.206, 4.542, 0.827], [2.149, 8.068, 3.422], [1.47, 2.595, 9.87], [9.71, 8.756, 3.802], [2.968, 9.667, 5.349], [3.437, 4.38, 9.973], [10.446, 2.865, 7.956], [6.827, 7.204, 0.691], [7.702, 4.96, 7.158], [4.635, 8.026, 4.052], [2.33, 1.577, 5.184], [8.345, 9.331, 1.539], [1.243, 8.749, 8.733], [10.202, 5.055, 6.576], [7.887, 2.74, 2.92], [1.846, 2.87, 2.932], [6.024, 9.739, 5.516]], "Sc": [[7.623, 2.792, 0.39], [2.067, 8.325, 7.033]], "Si": [[6.074, 0.49, 6.262], [6.036, 8.296, 4.824], [6.839, 5.096, 8.502], [0.512, 4.259, 7.562], [8.385, 9.352, 3.155], [3.373, 8.994, 3.894], [1.669, 6.626, 3.981], [7.966, 8.379, 0.291], [2.937, 2.634, 4.099], [8.694, 4.193, 3.119], [1.831, 4.166, 10.071], [1.128, 4.21, 2.385], [7.964, 6.021, 0.506], [10.621, 2.126, 9.426], [6.738, 10.598, 9.253], [3.044, 4.939, 6.002], [3.006, 0.471, 6.124], [5.069, 6.813, 7.175], [4.614, 0.803, 2.461], [4.047, 0.633, 10.086], [1.449, 10.317, 8.898], [10.044, 7.763, 5.019], [7.317, 1.361, 3.669], [8.731, 5.449, 6.017], [4.785, 3.441, 9.817]]}}, "structure_relaxed_by_dft": {"cubic_cell_side_angstrom": 10.667, "positions_angstrom": {"O": [[6.851, 0.297, 7.679], [8.39, 4.724, 4.601], [0.08, 6.539, 4.178], [4.238, 1.985, 9.256], [8.114, 4.989, 1.799], [7.578, 9.204, 9.667], [9.082, 7.139, 0.176], [3.762, 10.172, 2.882], [4.245, 2.022, 3.415], [6.038, 6.509, 8.454], [2.578, 10.656, 9.986], [1.954, 4.082, 6.755], [2.118, 0.08, 7.407], [10.272, 4.057, 2.863], [7.175, 1.093, 10.19], [7.712, 5.009, 9.91], [4.516, 0.935, 6.495], [6.216, 0.732, 2.67], [1.014, 4.996, 8.923], [5.731, 3.4, 0.425], [0.423, 8.405, 5.994], [3.502, 4.01, 4.761], [2.001, 5.451, 2.991], [0.098, 0.528, 9.167], [6.781, 1.566, 5.233], [5.788, 3.886, 8.574], [4.267, 1.03, 0.937], [9.479, 2.616, 10.399], [8.785, 7.051, 5.756], [7.162, 8.398, 3.698], [4.329, 5.413, 6.832], [6.104, 7.17, 5.958], [2.391, 6.371, 5.444], [3.974, 7.955, 7.424], [8.429, 0.222, 3.683], [5.149, 10.202, 9.563], [1.222, 4.553, 0.816], [2.14, 8.085, 3.436], [1.456, 2.596, 9.874], [9.688, 8.756, 3.799], [2.977, 9.705, 5.338], [3.453, 4.357, 9.961], [10.486, 2.85, 7.913], [6.8, 7.182, 0.728], [7.736, 4.968, 7.178], [4.621, 8.033, 4.084], [2.34, 1.619, 5.19], [8.304, 9.335, 1.545], [1.238, 8.775, 8.722], [10.238, 5.074, 6.573], [7.909, 2.722, 2.949], [1.859, 2.895, 2.925], [6.017, 9.771, 5.501]], "Sc": [[7.603, 2.71, 0.408], [2.072, 8.38, 7.023]], "Si": [[6.07, 0.503, 6.283], [6.027, 8.312, 4.833], [6.831, 5.104, 8.507], [0.545, 4.246, 7.545], [8.363, 9.352, 3.16], [3.371, 9.011, 3.897], [1.663, 6.639, 3.986], [7.935, 8.349, 0.319], [2.947, 2.657, 4.092], [8.699, 4.187, 3.119], [1.85, 4.156, 10.059], [1.139, 4.232, 2.372], [7.933, 6.006, 0.525], [10.619, 2.134, 9.397], [6.718, 10.547, 9.267], [3.064, 4.955, 5.981], [3.009, 0.495, 6.128], [5.063, 6.84, 7.186], [4.614, 0.804, 2.45], [4.048, 0.609, 10.073], [1.439, 10.334, 8.902], [10.049, 7.761, 5.009], [7.304, 1.361, 3.705], [8.758, 5.453, 6.03], [4.794, 3.417, 9.794]]}}, "run_times": ["a learned potential's quench at 7 K/ps in LAMMPS, 4 melts to a run, 4 runs (401 atoms): 4,031 to 5,306 s each on 4 vCPUs (AMD EPYC).", "a learned potential's quench of 6 small cells in LAMMPS (80 atoms): 195 s on 4 vCPUs (Intel Xeon).", "r²SCAN relaxation, 6 runs (80 atoms): 28 to 88 s each on 16 vCPUs (AMD EPYC, Intel Xeon).", "r²SCAN single point, 6 runs (80 atoms): 7 to 12 s each on 16 vCPUs (AMD EPYC).", "HSE06 single point, 6 runs (80 atoms): 12 to 21 s each on 16 vCPUs (AMD EPYC)."]}